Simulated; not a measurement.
{"series": "Pairs of Y on a site of Al with a defect on a site of Al in α-Al2O3, at the charge +1", "what_changes": "the partner", "about": "These values are gathered from the members' own records, and the series may have further members that aren't given here. A pair of members is compared in the methods that have both. The methods disagree on it if two put it in opposite orders, each by more than any stated margin, and it's otherwise too close to tell if one is within that margin. Signs are counted likewise. A percentage is null where the mean size is within the margin. Agreement between methods doesn't show that they're right.", "quantities": [{"quantity": "the relaxation volume with the Fermi level tied to the conduction band's edge, in Å³", "methods_and_checks": ["Plane-wave PAW DFT, from supercells' stresses, with each method on its own lattice. Against measurements, and as a share of their mean size, HSE06 missed the volumes of 12 dopants in Si, Ge, GaAs and diamond by 20% on average, the pressure shifts of 16 levels in Si, Ge, GaAs and InP by 19%, and the traceless dipoles of 6 defects in Si and diamond by 26%, with every clear sign right. Most of those levels' shifts are largely the band's own. No other host was checked, and so no oxide or nitride."], "members": [{"member": "C on a site of Al", "HSE06": 23.7, "DD-r²SCAN": 23.0, "r²SCAN": 23.4}, {"member": "Ga on a site of Al", "HSE06": 25.2, "DD-r²SCAN": 24.9, "r²SCAN": 24.8}, {"member": "Ge on a site of Al", "HSE06": 22.2, "DD-r²SCAN": 21.6, "r²SCAN": 22.2}, {"member": "Hf on a site of Al", "HSE06": 31.3, "DD-r²SCAN": 31.0, "r²SCAN": 31.1}, {"member": "La on a site of Al", "HSE06": 37.9, "DD-r²SCAN": 37.7, "r²SCAN": 37.9}, {"member": "Mg on a site of Al", "HSE06": 27.3, "DD-r²SCAN": 27.2, "HSEsol": 26.2}, {"member": "Si on a site of Al", "HSE06": 17.9, "DD-r²SCAN": 17.6, "r²SCAN": 17.9}, {"member": "Y on a site of Al", "HSE06": 33.6, "DD-r²SCAN": 33.4, "r²SCAN": 33.5}, {"member": "Zn on a site of Al", "HSE06": 27.6, "DD-r²SCAN": 27.6, "r²SCAN": 25.2, "HSEsol": 26.2}, {"member": "Zr on a site of Al", "HSE06": 31.6, "DD-r²SCAN": 31.4, "r²SCAN": 31.7}], "agreement": {"margin": 0.7, "all methods": {"on_each_member's_sign": {"agree": 10, "disagree": 0}, "on_each_pair's_order": {"agree": 42, "disagree": 0, "too_close_to_tell": 3}}, "DD-r²SCAN against HSE06": {"on_each_member's_sign": {"agree": 10, "disagree": 0}, "on_each_pair's_order": {"agree": 43, "disagree": 0, "too_close_to_tell": 2}, "mean_difference": -0.29, "mean_absolute_difference_as_percent_of_the_mean_size": 1.0, "mean_absolute_difference_in_changes_between_members_as_percent_of_their_mean_size": 3.4}, "r²SCAN against HSE06": {"on_each_member's_sign": {"agree": 9, "disagree": 0}, "on_each_pair's_order": {"agree": 34, "disagree": 0, "too_close_to_tell": 2}, "mean_difference": -0.367, "mean_absolute_difference_as_percent_of_the_mean_size": 1.4, "mean_absolute_difference_in_changes_between_members_as_percent_of_their_mean_size": 8.8}, "HSEsol against HSE06": {"on_each_member's_sign": {"agree": 2, "disagree": 0}, "on_each_pair's_order": {"agree": 0, "disagree": 0, "too_close_to_tell": 1}, "mean_difference": -1.25, "mean_absolute_difference_as_percent_of_the_mean_size": 4.6, "mean_absolute_difference_in_changes_between_members_as_percent_of_their_mean_size": null}}}]}